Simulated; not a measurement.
{"material": "F-43m ZnS(110) on R-3m Bi₂Te₃(0001)", "family": "junctions of semiconductors and insulators", "design": {"substrate": "Bi2Te3", "film": "ZnS", "fit": 1}, "method": "One abrupt interface between two stoichiometric slabs in vacuum, at 0 K, with the film strained to the substrate. Indices are on the axes of each space group's standard setting. Each crystal was relaxed beforehand in r²SCAN+rVV10 in VASP. The learned potential PET-MAD ranked its faces and endings, and with D3 chose the arrangement, and but for magnetic metals and some other magnets set the film's thinning and inner displacements and each slab's far face, which DFT holds as they are. r²SCAN+rVV10 in our DFT code (PAW, 480 eV, dipole correction) relaxed up to 6 Å on each side of the interface, and the same atoms of each slab alone, for up to three pairs of endings. The values are those of the pair with the highest work of separation less the cost of its two cuts, which is the potential's less what the bare slabs gain in DFT. Band edges are those of the unstrained bulk crystals in HSE06, plus any spin–orbit shift, lined up by the atoms' potentials in each slab's middle, and followed to the interface along any field there. The spin–orbit shifts of Bi₂Te₃ are HSE06's own, on that build. They're how far the whole zone's edges move, against the mean potential, when the coupling is turned on. The spin–orbit shifts of ZnS are from r²SCAN in VASP.", "check_against_measurements": {"summary": "The valence offsets were compared with published measurements on 103 pairs, whatever face was measured, and the conduction offsets on 40, many of them derived from measured gaps. They were 0.91 and 0.93 eV off (root mean square). Half of the valence offsets were within 0.38 eV, but 19 missed by over 1 eV, and the worst by 3.9 eV. Sorted afterwards, those with a face that is said to be made neutral by a partly filled plane, or with a warning of a field, did no better than predicting no change, and those with a gap of over 6 eV were about 1.2 eV off. The work and the dipole are unchecked. About a fifth of the library was added after this comparison: most of its magnets, ordered alloys and semimetals, every crystal of over 24 atoms, and those with Pr, Nd or a noble gas.", "properties": {"valence offset": {"bar": "missed, with a mean error in a change of 0.92 eV, against a bar of 0.35 and 1.76 for predicting no change", "least_change_taken_as_resolved": "0.95 eV"}, "conduction offset": {"bar": "missed, with a mean error in a change of 0.70 eV, against a bar of 0.35 and 1.42 for predicting no change", "least_change_taken_as_resolved": "0.95 eV"}}}, "known_limit": "Our DFT code often warns that a k-mesh, which is shifted off Γ, lacks the crystal's symmetry. For 107 bulk crystals with that warning, the HSE06 gaps were within 0.1 eV of VASP's. Its effect on the slabs is untested.", "warnings": ["Nothing tests how far the two crystals would react in time, or whether this interface could be grown. Other faces, endings or oxygen contents can give very different values."], "caution": "Some of these results are doubtful; see the notes after them.", "substrate": {"formula": "Bi2Te3", "space_group": "R-3m", "lattice_lengths_A": [4.393, 4.393, 31.582], "face": "(0001)", "cells_in_the_ending": 1, "outer_planes_before_relaxing": "Te, Bi at 1.7 Å", "on_the_relaxed_bare_face": "each element's outermost atom lies at a depth of 0.0 Å for Te and 1.7 Å for Bi", "hse06_gap_eV": 0.08, "r2scan_rvv10_gap_without_spin_orbit_coupling_eV": 0.72, "spin_orbit_coupling_included": true, "bare_ionisation_energy_eV": 5.3, "bare_electron_affinity_eV": 5.22}, "film": {"formula": "ZnS", "space_group": "F-43m", "lattice_lengths_A": [5.37, 5.37, 5.37], "face": "(110)", "cells_in_the_ending": 1, "outer_planes_before_relaxing": "ZnS, ZnS at 1.9 Å", "on_the_relaxed_bare_face": "each element's outermost atom lies at a depth of 0.0 Å for S and 0.6 Å for Zn", "note": "The lattice lengths are the unstrained crystal's, and the bare levels the strained film's.", "hse06_gap_eV": 3.4, "r2scan_rvv10_gap_without_spin_orbit_coupling_eV": 2.7, "spin_orbit_coupling_included": true, "bare_ionisation_energy_eV": 6.78, "bare_electron_affinity_eV": 3.38}, "fit": "4 cells of ZnS(110) on 5 of Bi₂Te₃(0001), with [1-10] along [10-10], in 83.6 Å² and 155 atoms; the film is strained by +2.2% and +0.2% in the plane and −1.0% along its normal", "values": {"valence_offset_eV": -1.13, "conduction_offset_eV": 2.19, "work_of_separation_J_per_m2": 0.26, "shortest_distance_across_A": 3.21, "interface_dipole_eV": 0.35, "alignment": "straddling (type I), with the lower conduction edge in Bi₂Te₃ and the higher valence edge in Bi₂Te₃"}, "standard_errors": {}, "definitions": {"valence_offset_eV": "The film's valence edge less the substrate's.", "conduction_offset_eV": "The film's conduction edge less the substrate's.", "work_of_separation_J_per_m2": "The energy to part the interface into two relaxed slabs, with the film still strained.", "shortest_distance_across_A": "The shortest distance between an atom of the substrate and one of the film.", "interface_dipole_eV": "How far joining raises the film's levels against the substrate's, from where a common vacuum level puts them."}, "search": ["the learned potential PET-MAD, with D3's dispersion, relaxed 32 placings, and has a work of separation of 0.27 J/m² for this one", "Bi₂Te₃ ends, before relaxing and in one cell of its face, in Te, Bi at 1.7 Å", "ZnS ends, before relaxing and in one cell of its face, in ZnS, ZnS at 1.9 Å"], "other_endings": [], "bonding": "shortest distance across 3.21 Å (Zn–Te, the film's atom first); contacts within 1.17 times their covalent radii and 0.7 Å of both atoms' shortest: none", "structure": {"cell_A": [[0.0, 7.609, 0.0], [-10.983, -3.805, 0.0], [0.0, 0.0, 64.0]], "symbols": "Te Bi Te Bi Te Te Bi Te Bi Te Te Bi Te Bi Te Te Bi Te Bi Te Te Bi Te Bi Te Te Bi Te Bi Te Te Bi Te Bi Te Te Bi Te Bi Te Te Bi Te Bi Te Te Bi Te Bi Te Te Bi Te Bi Te Te Bi Te Bi Te Te Bi Te Bi Te Te Bi Te Bi Te Te Bi Te Bi Te Zn S Zn S Zn S Zn S Zn S Zn S Zn S Zn S Zn S Zn S Zn S Zn S Zn S Zn S Zn S Zn S Zn S Zn S Zn S Zn S Zn S Zn S Zn S Zn S Zn S Zn S Zn S Zn S Zn S Zn S Zn S Zn S Zn S Zn S Zn S Zn S Zn S Zn S Zn S Zn S", "substrate_atoms": 75, "positions_from_the_learned_potential_A": [[-8.78, 0.0, 7.77], [-6.58, 1.27, 9.48], [-8.78, 2.54, 11.54], [-8.79, 0.0, 13.58], [-6.59, 1.27, 15.3], [-8.79, 2.54, 18.31], [-6.59, 3.8, 20.03], [-6.59, 1.27, 22.07], [-8.79, 2.54, 24.1], [-6.59, 3.8, 25.82], [-6.59, 1.27, 28.84], [-8.79, 2.54, 30.56], [-8.78, -0.0, 32.55], [-6.61, 1.21, 34.63], [-8.84, 2.53, 36.24], [-4.39, 0.0, 7.77], [-2.19, 1.27, 9.48], [-4.39, 2.54, 11.54], [-4.39, 0.0, 13.58], [-2.2, 1.27, 15.3], [-4.39, 2.54, 18.31], [-2.2, 3.8, 20.03], [-2.2, 1.27, 22.07], [-4.39, 2.54, 24.1], [-2.2, 3.8, 25.82], [-2.2, 1.27, 28.84], [-4.39, 2.54, 30.56], [-4.37, 0.02, 32.63], [-2.18, 1.25, 34.71], [-4.49, 2.53, 36.35], [-6.58, 3.81, 7.77], [-4.39, 5.08, 9.48], [-6.59, -1.26, 11.54], [-6.59, 3.8, 13.58], [-4.39, 5.07, 15.3], [-6.59, -1.27, 18.31], [-4.39, -0.0, 20.03], [-4.39, 5.07, 22.07], [-6.59, -1.27, 24.1], [-4.39, -0.0, 25.82], [-4.39, 5.07, 28.84], [-6.59, -1.27, 30.56], [-6.61, 3.81, 32.62], [-4.41, 5.07, 34.64], [-6.53, -1.27, 36.41], [-10.98, -3.8, 7.77], [-8.78, -2.53, 9.48], [-10.98, -1.26, 11.54], [-10.98, -3.8, 13.58], [-8.79, -2.54, 15.3], [-10.98, -1.27, 18.31], [-8.79, -0.0, 20.03], [-8.79, -2.54, 22.07], [-10.98, -1.27, 24.1], [-8.79, -0.0, 25.82], [-8.79, -2.54, 28.84], [-0.0, 2.54, 30.56], [-0.0, 0.01, 32.65], [-8.79, -2.52, 34.7], [-10.97, -1.26, 36.47], [-2.19, 3.81, 7.77], [-10.98, 1.27, 9.48], [-2.19, 6.34, 11.54], [-2.2, 3.8, 13.58], [-0.0, 5.07, 15.3], [-2.2, 6.34, 18.31], [-0.0, 7.61, 20.03], [-0.0, 5.07, 22.07], [-2.2, 6.34, 24.1], [-0.0, 7.61, 25.82], [-10.98, 1.27, 28.84], [-2.2, 6.34, 30.56], [-2.22, 3.8, 32.56], [-0.02, 5.01, 34.59], [-2.14, 6.32, 36.29], [-6.75, 4.41, 55.67], [-5.7, 2.51, 56.23], [-9.88, -1.3, 54.32], [-8.52, 4.4, 54.23], [-7.12, 4.4, 52.34], [-5.75, -1.31, 52.38], [-4.39, 2.49, 50.49], [-8.52, 4.39, 50.49], [-7.14, 4.39, 48.61], [-5.78, 2.49, 48.61], [-9.88, -1.31, 46.73], [-8.52, 4.39, 46.73], [-7.14, 4.39, 44.85], [-5.78, -1.31, 44.85], [-9.88, -1.31, 42.98], [-8.51, 4.4, 42.96], [-7.14, 4.41, 41.05], [-5.78, -1.3, 41.11], [-9.64, -1.3, 39.48], [-8.45, 4.42, 39.16], [-1.26, 4.41, 55.67], [-0.2, 2.51, 56.23], [-4.39, -1.3, 54.32], [-3.03, 4.4, 54.23], [-1.63, 4.4, 52.34], [-0.26, 6.3, 52.38], [-9.88, -1.31, 50.49], [-3.03, 4.39, 50.49], [-1.65, 4.39, 48.61], [-0.29, 2.49, 48.61], [-4.39, -1.31, 46.73], [-3.03, 4.39, 46.73], [-1.65, 4.39, 44.85], [-0.29, 6.29, 44.85], [-4.38, -1.31, 43.0], [-3.02, 4.39, 42.96], [-1.65, 4.39, 41.05], [-0.29, 6.3, 41.11], [-4.05, -1.3, 39.63], [-2.94, 4.41, 39.15], [-6.75, 0.6, 55.67], [-5.7, -1.3, 56.23], [-9.88, 2.5, 54.32], [-8.52, 0.6, 54.23], [-7.12, 0.59, 52.34], [-5.75, 2.5, 52.38], [-4.39, -1.31, 50.49], [-8.52, 0.59, 50.49], [-7.14, 0.59, 48.61], [-5.78, -1.31, 48.61], [-9.88, 2.49, 46.73], [-8.52, 0.59, 46.73], [-7.14, 0.59, 44.85], [-5.78, 2.49, 44.85], [-9.88, 2.5, 42.99], [-8.51, 0.59, 42.96], [-7.14, 0.59, 41.04], [-5.78, 2.5, 41.07], [-9.54, 2.5, 39.63], [-8.45, 0.59, 39.15], [-1.26, 0.6, 55.67], [-0.2, 6.31, 56.23], [-4.39, 2.5, 54.32], [-3.03, 0.6, 54.23], [-1.63, 0.59, 52.34], [-0.26, 2.5, 52.38], [-9.88, 2.49, 50.49], [-3.03, 0.59, 50.49], [-1.65, 0.59, 48.61], [-0.29, 6.29, 48.61], [-4.39, 2.49, 46.73], [-3.03, 0.59, 46.73], [-1.65, 0.59, 44.85], [-0.29, 2.49, 44.85], [-4.4, 2.5, 42.97], [-3.02, 0.6, 42.96], [-1.65, 0.6, 41.05], [-0.29, 2.5, 41.09], [-4.11, 2.5, 39.49], [-2.95, 0.6, 39.15]], "relaxed_positions_A": [[-8.78, 0.0, 7.77], [-6.58, 1.27, 9.48], [-8.78, 2.54, 11.54], [-8.79, 0.0, 13.58], [-6.59, 1.27, 15.3], [-8.79, 2.54, 18.31], [-6.59, 3.8, 20.03], [-6.59, 1.27, 22.07], [-8.79, 2.54, 24.1], [-6.59, 3.8, 25.82], [-6.59, 1.27, 28.84], [-8.79, 2.54, 30.56], [-8.78, -0.01, 32.55], [-6.6, 1.22, 34.61], [-8.83, 2.51, 36.24], [-4.39, 0.0, 7.77], [-2.19, 1.27, 9.48], [-4.39, 2.54, 11.54], [-4.39, 0.0, 13.58], [-2.2, 1.27, 15.3], [-4.39, 2.54, 18.31], [-2.2, 3.8, 20.03], [-2.2, 1.27, 22.07], [-4.39, 2.54, 24.1], [-2.2, 3.8, 25.82], [-2.2, 1.27, 28.84], [-4.39, 2.54, 30.56], [-4.37, 0.0, 32.62], [-2.19, 1.24, 34.69], [-4.48, 2.52, 36.34], [-6.58, 3.81, 7.77], [-4.39, 5.08, 9.48], [-6.59, -1.26, 11.54], [-6.59, 3.8, 13.58], [-4.39, 5.07, 15.3], [-6.59, -1.27, 18.31], [-4.39, 0.0, 20.03], [-4.39, 5.07, 22.07], [-6.59, -1.27, 24.1], [-4.39, 0.0, 25.82], [-4.39, 5.07, 28.84], [-6.59, -1.27, 30.56], [-6.6, 3.81, 32.61], [-4.41, 5.07, 34.64], [-6.54, -1.27, 36.39], [-10.98, -3.8, 7.77], [-8.78, -2.53, 9.48], [-10.98, -1.26, 11.54], [-10.98, -3.8, 13.58], [-8.79, -2.54, 15.3], [-10.98, -1.27, 18.31], [-8.79, 0.0, 20.03], [-8.79, -2.54, 22.07], [-10.98, -1.27, 24.1], [-8.79, 0.0, 25.82], [-8.79, -2.54, 28.84], [0.0, 2.54, 30.56], [-0.0, 0.01, 32.64], [-8.79, -2.53, 34.68], [-10.97, -1.27, 36.43], [-2.19, 3.81, 7.77], [-10.98, 1.27, 9.48], [-2.19, 6.34, 11.54], [-2.2, 3.8, 13.58], [0.0, 5.07, 15.3], [-2.2, 6.34, 18.31], [0.0, 7.61, 20.03], [0.0, 5.07, 22.07], [-2.2, 6.34, 24.1], [0.0, 7.61, 25.82], [-10.98, 1.27, 28.84], [-2.2, 6.34, 30.56], [-2.21, 3.79, 32.56], [-0.01, 5.04, 34.57], [-2.14, 6.31, 36.29], [-6.76, 4.42, 55.69], [-5.7, 2.51, 56.25], [-9.89, -1.3, 54.34], [-8.52, 4.41, 54.25], [-7.13, 4.41, 52.36], [-5.76, -1.3, 52.4], [-4.4, 2.5, 50.5], [-8.53, 4.4, 50.5], [-7.14, 4.4, 48.62], [-5.78, 2.5, 48.62], [-9.89, -1.31, 46.74], [-8.53, 4.4, 46.74], [-7.14, 4.4, 44.86], [-5.78, -1.31, 44.86], [-9.88, -1.31, 43.0], [-8.51, 4.4, 42.98], [-7.14, 4.41, 41.06], [-5.78, -1.31, 41.13], [-9.62, -1.3, 39.53], [-8.45, 4.42, 39.16], [-1.26, 4.42, 55.69], [-0.21, 2.51, 56.25], [-4.4, -1.3, 54.34], [-3.03, 4.41, 54.25], [-1.64, 4.41, 52.36], [-0.27, 6.31, 52.4], [-9.89, -1.31, 50.5], [-3.03, 4.4, 50.5], [-1.65, 4.4, 48.62], [-0.29, 2.5, 48.62], [-4.4, -1.31, 46.74], [-3.03, 4.4, 46.74], [-1.65, 4.4, 44.86], [-0.29, 6.3, 44.86], [-4.38, -1.31, 43.01], [-3.02, 4.4, 42.98], [-1.65, 4.4, 41.06], [-0.29, 6.3, 41.12], [-4.06, -1.31, 39.65], [-2.95, 4.41, 39.16], [-6.76, 0.61, 55.69], [-5.7, -1.29, 56.25], [-9.89, 2.51, 54.34], [-8.52, 0.61, 54.25], [-7.13, 0.6, 52.36], [-5.76, 2.5, 52.4], [-4.4, -1.31, 50.5], [-8.53, 0.59, 50.5], [-7.14, 0.59, 48.62], [-5.78, -1.31, 48.62], [-9.89, 2.5, 46.74], [-8.53, 0.59, 46.74], [-7.14, 0.59, 44.86], [-5.78, 2.5, 44.86], [-9.88, 2.5, 43.01], [-8.51, 0.59, 42.98], [-7.14, 0.59, 41.05], [-5.79, 2.5, 41.09], [-9.53, 2.5, 39.65], [-8.45, 0.59, 39.15], [-1.26, 0.61, 55.69], [-0.21, 6.32, 56.25], [-4.4, 2.51, 54.34], [-3.03, 0.61, 54.25], [-1.64, 0.6, 52.36], [-0.27, 2.5, 52.4], [-9.89, 2.5, 50.5], [-3.03, 0.59, 50.5], [-1.65, 0.59, 48.62], [-0.29, 6.3, 48.62], [-4.4, 2.5, 46.74], [-3.03, 0.59, 46.74], [-1.65, 0.59, 44.86], [-0.29, 2.5, 44.86], [-4.4, 2.5, 42.99], [-3.02, 0.6, 42.98], [-1.65, 0.6, 41.06], [-0.29, 2.5, 41.11], [-4.11, 2.5, 39.53], [-2.95, 0.6, 39.16]], "largest_force_eV_per_A": 0.017}, "notes_on_the_results": {"warnings": ["Spin–orbit coupling may close or invert Bi₂Te₃'s gap, so its edges may be out by a few tenths of an eV.", "The comparison with measurements had no search of the whole zone, and took every spin–orbit shift from r²SCAN, so it doesn't test how the edges of Bi₂Te₃ are found here."]}, "run_times": ["structure search with the learned potential PET-MAD and D3 (155 atoms): 198 s on 16 vCPUs (AMD EPYC).", "r²SCAN+rVV10 potentials and edges of a bulk crystal in our DFT code, 2 runs (2 to 5 atoms): 4 to 7 s each on 16 vCPUs (AMD EPYC).", "HSE06 band edges of a bulk crystal in our DFT code, 2 runs (2 to 5 atoms): 9 to 10 s each on 16 vCPUs (AMD EPYC, Intel Xeon).", "r²SCAN+rVV10 relaxation of a slab in our DFT code, 3 runs (75 to 155 atoms): 39 to 268 s each on 16 vCPUs (AMD EPYC, Intel Xeon).", "r²SCAN+rVV10 single point of a slab in our DFT code, 3 runs (75 to 155 atoms): 34 to 362 s each on 16 vCPUs (AMD EPYC, Intel Xeon).", "HSE06 band edges of Bi₂Te₃, at listed points and over the zone, in our DFT code (5 atoms): 14 s on 16 vCPUs (AMD EPYC).", "HSE06 band edges of Bi₂Te₃ over the zone, without and with spin–orbit coupling, each started from r²SCAN, in our DFT code (5 atoms): 174 s on 16 vCPUs (Intel Xeon).", "HSE06 band edges of ZnS, at listed points and over the zone, in our DFT code (2 atoms): 8 s on 16 vCPUs (AMD EPYC)."]}